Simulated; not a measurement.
{"formula": "VS3", "space_group": "P2_1/m", "property": "orbital make-up of the electronic states", "method": {"name": "r²SCAN+rVV10, with Löwdin's projections of the states", "program": "our DFT code", "known_error": "In our tests on 61 crystals, our DFT code and VASP agreed within 0.05 eV on a centre and 1 point on a share nine times in ten, but another choice of orbitals often changes a share by 10 to 60% of itself, and typically moves a centre by 0.1 eV, or by 0.3 for an early metal's d and 0.7 for a metal's p."}, "notes": ["Our DFT code projects the states on free atoms' orbitals, made orthogonal by Löwdin's method, and our own script averages over energy, so counts and shares are approximate.", "A shell's centre is the mean energy of the middle 80% of its filled states, over all its element's atoms, and its marks are the means around their 10% and 90% points. Its count includes its share of the bonds, so a formally empty shell has one too.", "Energies are from the Fermi level, and states are counted down to −17 eV. A shell may have gaps between its marks, so its centre is a mean and needn't be a level. Weight in a distant band can pull a mark far out, and the centre too.", "Densities of states are of both spins, and are converged to about 5%, except beside narrow peaks and in dips. Those at the Fermi level are averaged over about 0.1 eV, so beside a steep edge they take in its tail.", "The rest of the states lies in shells that aren't named, such as most elements' outer s, or in no orbital, as between the atoms. Most metals' empty p shells aren't projected on, so their neighbours' counts and shares take in part of that weight.", "The remaining notes are on the crystal's structure and ground state.", "Without a U, r²SCAN+rVV10 can turn an insulating sulfide or selenide with moments into a metal, as r²SCAN did GaV₄S₈ in our tests, though most such metals had no gap in HSE06 either."], "caution": "The crystal's structure or ground state is in some doubt; see the notes after the results.", "values": {"filled_shells": {"V 3d": {"electrons_per_atom": 3.8, "centre_eV": -2.86, "lower_mark_eV": -7.4, "upper_mark_eV": -0.7}, "S 3p": {"electrons_per_atom": 4.3, "centre_eV": -3.91, "lower_mark_eV": -7.1, "upper_mark_eV": -1.3}}, "states_at_the_fermi_level_per_eV_per_atom": 0.26, "mean_states_per_eV_per_atom_in_ranges_from_the_fermi_level": {"−1.5 to 0 eV": 0.42, "−0.3 to 0 eV": 0.25, "0 to 0.3 eV": 0.22, "0 to 1.5 eV": 0.56}, "shares_at_the_fermi_level_percent": {"V 3d": 64, "S 3p": 32, "the rest": 4}, "states_at_the_fermi_level_per_eV_per_atom_of_its_element": {"V 3d": 0.67, "S 3p": 0.11}}, "structure": {"cell": {"a": 9.308, "b": 3.217, "c": 14.478, "beta": 108.67}, "sites": [["V", "2e", 0.1438, 0.25, 0.1162], ["V", "2e", 0.1802, 0.25, 0.7912], ["V", "2e", 0.8003, 0.25, 0.4621], ["S", "2e", 0.0211, 0.25, 0.2455], ["S", "2e", 0.056, 0.25, 0.5909], ["S", "2e", 0.0552, 0.25, 0.9342], ["S", "2e", 0.2559, 0.25, 0.4303], ["S", "2e", 0.4014, 0.25, 0.5701], ["S", "2e", 0.6775, 0.25, 0.0978], ["S", "2e", 0.6753, 0.25, 0.9053], ["S", "2e", 0.6916, 0.25, 0.2796], ["S", "2e", 0.7028, 0.25, 0.7705]], "relaxed_in": "r²SCAN+rVV10", "starting_structure": "a guess, made by putting other elements into another crystal's structure, and relaxing or resizing it with learned potentials"}, "ground_state": {"method": "r²SCAN+rVV10", "program": "our DFT code", "energy_above_hull_meV_per_atom": 88, "magnetic_order": "ferrimagnetic", "kind_of_order_is_decided_in_this_method": false}, "notes_on_the_results": {"notes": ["Within 1.5 eV of the Fermi level the density of states, per eV and atom and averaged over about 0.1 eV, is highest (1.06) at the upper end of that range. Within 1.5 eV of the Fermi level it is lowest (0.13) at +0.35 eV.", "The remaining notes are on the crystal's structure and ground state.", "Another structure of this formula, one built by analogy with a form of NbS₃, in space group P2_1/m too but with its atoms arranged differently, lies 64 meV per atom below the crystal.", "DFT often gives a metal weak moments that the real one lacks, so this one's may not be real.", "In its magnetic order, a distortion shifts atoms by up to 0.01 Å, which is averaged out in the structure that is given."]}, "run_times": {"this_property": ["Our DFT code, r²SCAN+rVV10 single point with density of states, with its SCF unconverged (48 atoms, 72 k-points, 440-point k-mesh for the density of states, spin-polarised): 17 min on 16 vCPUs (AMD EPYC).", "Our DFT code, r²SCAN+rVV10 single point with density of states, with its SCF unconverged (48 atoms, 216 k-points, 440-point k-mesh for the density of states, spin-polarised): 26 min on 32 vCPUs (AMD EPYC).", "Our DFT code, r²SCAN+rVV10 single point with density of states, 2 runs (48 atoms, 440-point k-mesh for the density of states, spin-polarised): 19 min (216 k-points) and 54 min (72 k-points) on 32 vCPUs.", "Our DFT code, r²SCAN+rVV10 single point with density of states, out of memory (48 atoms, 216 k-points, 440-point k-mesh for the density of states, spin-polarised): 5 s on 32 vCPUs (AMD EPYC).", "Together these used 57 vCPU-hours."]}}